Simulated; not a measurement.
{"series": "Thermal ALD from Ru(chd)(CO)3 and AlH3(N(CH3)3)", "what_changes": "the film or its face", "about": "These values are gathered from the members' own records, and the series may have further members that aren't given here. A pair of members is compared in the methods that have both. The methods disagree on it if two put it in opposite orders, each by more than any stated margin, and it's otherwise too close to tell if one is within that margin. Signs are counted likewise. A percentage is null where the mean size is within the margin. Agreement between methods doesn't show that they're right.", "quantities": [{"quantity": "the lowest temperature at which the precursor by itself goes on depositing its metal, or a carbide, nitride, oxide or phosphide of it, in K", "methods_and_checks": ["Our own mean-field simulations of thermal ALD on one face of the film, every 25 °C from 50 to 650 °C, with rate constants from plane-wave DFT: rev-vdW-DF2's structures and vibrations, and each functional's single points. Doses are 10 Pa of the precursor for 2 s and 100 Pa of each co-reactant for 10 s. optB88-vdW is close kin to rev-vdW-DF2, and RPBE has no dispersion, which can give a molecule a false barrier to landing. The model has only the film's own surface and buries free carbon only where a quantity says so, so it can miss the decomposition that ends a real window. It assumes that by-products never return, so that an uphill cycle can run, that a dose of Si or B limits itself, and that just one layer of a compound film can react in a cycle, and mixes freely. It also assumes that H and a co-reactant's own species don't crowd the precursor's, though in DFT's layers they do. Many windows rest on that, so a note gives rev-vdW-DF2's value with shared crowding where it differs. Each cycle has its own list of steps, whose choice can change a carbon-bearing precursor's growth hundreds of times, and decide whether there is any. A full layer can jam, since a step's products need their whole size in it, which can give a false lack of growth. Growth can be very sensitive to those sizes: making one residue 7% smaller cut one cycle's a hundredfold, and giving fragments that differ only in H their own sizes, in place of one, moved some onsets by over 200 K, in several functionals alike. Growth counts as the film's where it's near its composition, the precursor doesn't go on depositing with its residues, and no one foreign solid stays favoured, with over one atom a nm² of its foreign elements on the face, through all the doses (in unlimited growth, the precursor's) of the last cycle, or of most of the last ones where they swing. One usually is after some dose, so a real film may be impure. Growth doesn't count as self-limited where a longer dose of the precursor, or of a co-reactant with Al or Zn, was found to raise the deposit steeply, to several layers. All four functionals put every checked deposition from a halide, a carbonyl or RuO4 too far uphill, by about half of its enthalpy's mean size, so a lack of growth, or etching, may be false even where they agree. This model missed our pass mark against published processes (70% of each outcome right, and temperatures within 50 K, better than guessing their median and 75% in order). So did an earlier version, whose cases guided its changes. It ran at its own doses, on flat faces, and is fitted to no case, but wasn't built blind to any. Growth counted, self-limited or not, at any temperature that the paper tried, unless one foreign solid stayed favoured. The figures are rev-vdW-DF2's. Its new cases are too few for a pass. Of 6 processes that grew the metal, it grew it in 3, but all of those are just old cases with one more dose. In 6 that grew an oxide or a nitride, it grew no metal, but nothing else either. For 7 precursors, its temperatures of decomposition were a mean 219 K from the published ones (42% of the absolute temperature; +162 K with its sign), or 120 K (23%; +40 K) if their carbon can become graphite, against 85 K for guessing their median. Many of the published ones are only upper bounds, and one is disputed. On the old cases, which are no test of the changes, it grew the metal in 19 of the 24 that did (RPBE in 4, and rev-vdW-DF2 in 2 if every adsorbate crowds every other), and wrongly in 3 of the 11 that didn't. It was off by 78 K (16%; +58 K) in 18 lowest reported temperatures of growth, against 47 K for guessing, and by 267 K (50%; +255 K) in 8 of decomposition, or 126 K (24%; +37 K) with graphite, against 86 K. Temperatures outside 50 to 650 °C count as those ends, and without graphite 9 of the 15 precursors didn't decompose below 650 °C. Most of the processes that grew the metal burn the ligands of Ru, Rh or Ir, and none confirms the model's growth from a chloride, or of a silicide or an aluminide. The model also missed our pass mark on published processes for Co, Cu, Ni, Pt, W and four nitrides, with no silicide or aluminide among them. They were listed beforehand, but the model was then changed after runs on closely related cycles, and a few weren't calculated. In rev-vdW-DF2 it grew the metal in 13 of 15 that did (7 if every adsorbate crowds every other, and 4 in RPBE), though two of those were only a Cu precursor's own decomposition. The count stayed at 13 until more of nitrogen's steps were added, which made it 14, but that came after these results had been seen, so the gain is no test. It grew the metal in just 2 of 12 more that had been set aside as poorer tests. It grew a conducting nitride in 2 of 10 that did, and only from 450 °C. Of 28 that gave an oxide, another nitride or nothing, it wrongly grew the conductor in 11 (4 with that crowding), and nothing in 14. With O₂ or O₃ as the only co-reactant, all 12 processes of Co, Cu, Ni and W really gave oxides, but it gave the metal in 7. It was off by a mean 122 K (23% of the absolute temperature; +89 K with its sign) in 11 lowest reported temperatures of growth, most of all on the nitrides, against 79 K for guessing their median. In 11 temperatures of decomposition, many only bounds and none on Cu or Ni, it was off by 264 K (51%; +264 K), or 135 K (26%; +84 K) with graphite, against 66 K. Those figures count as 650 °C the 2 that didn't grow below that, and the 7 that didn't decompose (1 with graphite)."], "members": [{"member": "RuAl(100)", "note": "No temperature can be given in RPBE. Any metal from the precursor by itself grows at this compound face's rates, though it would soon cover the face, so such growth may be false. The precursor's carbon has no sink in the model's main runs, so any that stays shuts the face, and limits the growth by assumption. A lack of deposition by the precursor alone, or a window's upper end, is therefore no sign that it's stable. In the other limit, if its carbon can also become graphite with no barrier, which may be too easy, the precursor alone first goes on depositing at 425 °C in rev-vdW-DF2. Only bare C atoms and chains become graphite, so any other fragments can jam the face, and delay that by over 100 K. In RPBE the equations couldn't be integrated at some temperatures up to 400 °C, which count as giving no growth.", "rev-vdW-DF2": 698.0, "r²SCAN+rVV10": 773.0, "optB88-vdW": 698.0}, {"member": "RuAl(110)", "note": "Any metal from the precursor by itself grows at this compound face's rates, though it would soon cover the face, so such growth may be false. The precursor's carbon has no sink in the model's main runs, so any that stays shuts the face, and limits the growth by assumption. A lack of deposition by the precursor alone, or a window's upper end, is therefore no sign that it's stable. In the other limit, if its carbon can also become graphite with no barrier, which may be too easy, the precursor alone first goes on depositing at 175 °C in rev-vdW-DF2. Only bare C atoms and chains become graphite, so any other fragments can jam the face, and delay that by over 100 K.", "rev-vdW-DF2": 473.0, "r²SCAN+rVV10": 498.0, "optB88-vdW": 423.0, "RPBE": 448.0}], "agreement": {"margin": 25.0, "all methods but RPBE": {"on_each_member's_sign": {"agree": 2, "disagree": 0}, "on_each_pair's_order": {"agree": 1, "disagree": 0}}, "all methods": {"on_each_member's_sign": {"agree": 2, "disagree": 0}, "on_each_pair's_order": {"agree": 1, "disagree": 0}}, "r²SCAN+rVV10 against rev-vdW-DF2": {"on_each_member's_sign": {"agree": 2, "disagree": 0}, "on_each_pair's_order": {"agree": 1, "disagree": 0}, "mean_difference": 50.0, "mean_absolute_difference_as_percent_of_the_mean_size": 8.5, "mean_absolute_difference_in_changes_between_members_as_percent_of_their_mean_size": 22.2}, "optB88-vdW against rev-vdW-DF2": {"on_each_member's_sign": {"agree": 2, "disagree": 0}, "on_each_pair's_order": {"agree": 1, "disagree": 0}, "mean_difference": -25.0, "mean_absolute_difference_as_percent_of_the_mean_size": 4.3, "mean_absolute_difference_in_changes_between_members_as_percent_of_their_mean_size": 22.2}}}, {"quantity": "the lowest temperature at which the precursor by itself goes on depositing if its carbon can also become graphite with no barrier, in K", "methods_and_checks": ["Our own mean-field simulations of thermal ALD on one face of the film, every 25 °C from 50 to 650 °C, with rate constants from plane-wave DFT: rev-vdW-DF2's structures and vibrations, and each functional's single points. Doses are 10 Pa of the precursor for 2 s and 100 Pa of each co-reactant for 10 s. optB88-vdW is close kin to rev-vdW-DF2, and RPBE has no dispersion, which can give a molecule a false barrier to landing. The model has only the film's own surface and buries free carbon only where a quantity says so, so it can miss the decomposition that ends a real window. It assumes that by-products never return, so that an uphill cycle can run, that a dose of Si or B limits itself, and that just one layer of a compound film can react in a cycle, and mixes freely. It also assumes that H and a co-reactant's own species don't crowd the precursor's, though in DFT's layers they do. Many windows rest on that, so a note gives rev-vdW-DF2's value with shared crowding where it differs. Each cycle has its own list of steps, whose choice can change a carbon-bearing precursor's growth hundreds of times, and decide whether there is any. A full layer can jam, since a step's products need their whole size in it, which can give a false lack of growth. Growth can be very sensitive to those sizes: making one residue 7% smaller cut one cycle's a hundredfold, and giving fragments that differ only in H their own sizes, in place of one, moved some onsets by over 200 K, in several functionals alike. Growth counts as the film's where it's near its composition, the precursor doesn't go on depositing with its residues, and no one foreign solid stays favoured, with over one atom a nm² of its foreign elements on the face, through all the doses (in unlimited growth, the precursor's) of the last cycle, or of most of the last ones where they swing. One usually is after some dose, so a real film may be impure. Growth doesn't count as self-limited where a longer dose of the precursor, or of a co-reactant with Al or Zn, was found to raise the deposit steeply, to several layers. All four functionals put every checked deposition from a halide, a carbonyl or RuO4 too far uphill, by about half of its enthalpy's mean size, so a lack of growth, or etching, may be false even where they agree. This model missed our pass mark against published processes (70% of each outcome right, and temperatures within 50 K, better than guessing their median and 75% in order). So did an earlier version, whose cases guided its changes. It ran at its own doses, on flat faces, and is fitted to no case, but wasn't built blind to any. Growth counted, self-limited or not, at any temperature that the paper tried, unless one foreign solid stayed favoured. The figures are rev-vdW-DF2's. Its new cases are too few for a pass. Of 6 processes that grew the metal, it grew it in 3, but all of those are just old cases with one more dose. In 6 that grew an oxide or a nitride, it grew no metal, but nothing else either. For 7 precursors, its temperatures of decomposition were a mean 219 K from the published ones (42% of the absolute temperature; +162 K with its sign), or 120 K (23%; +40 K) if their carbon can become graphite, against 85 K for guessing their median. Many of the published ones are only upper bounds, and one is disputed. On the old cases, which are no test of the changes, it grew the metal in 19 of the 24 that did (RPBE in 4, and rev-vdW-DF2 in 2 if every adsorbate crowds every other), and wrongly in 3 of the 11 that didn't. It was off by 78 K (16%; +58 K) in 18 lowest reported temperatures of growth, against 47 K for guessing, and by 267 K (50%; +255 K) in 8 of decomposition, or 126 K (24%; +37 K) with graphite, against 86 K. Temperatures outside 50 to 650 °C count as those ends, and without graphite 9 of the 15 precursors didn't decompose below 650 °C. Most of the processes that grew the metal burn the ligands of Ru, Rh or Ir, and none confirms the model's growth from a chloride, or of a silicide or an aluminide. The model also missed our pass mark on published processes for Co, Cu, Ni, Pt, W and four nitrides, with no silicide or aluminide among them. They were listed beforehand, but the model was then changed after runs on closely related cycles, and a few weren't calculated. In rev-vdW-DF2 it grew the metal in 13 of 15 that did (7 if every adsorbate crowds every other, and 4 in RPBE), though two of those were only a Cu precursor's own decomposition. The count stayed at 13 until more of nitrogen's steps were added, which made it 14, but that came after these results had been seen, so the gain is no test. It grew the metal in just 2 of 12 more that had been set aside as poorer tests. It grew a conducting nitride in 2 of 10 that did, and only from 450 °C. Of 28 that gave an oxide, another nitride or nothing, it wrongly grew the conductor in 11 (4 with that crowding), and nothing in 14. With O₂ or O₃ as the only co-reactant, all 12 processes of Co, Cu, Ni and W really gave oxides, but it gave the metal in 7. It was off by a mean 122 K (23% of the absolute temperature; +89 K with its sign) in 11 lowest reported temperatures of growth, most of all on the nitrides, against 79 K for guessing their median. In 11 temperatures of decomposition, many only bounds and none on Cu or Ni, it was off by 264 K (51%; +264 K), or 135 K (26%; +84 K) with graphite, against 66 K. Those figures count as 650 °C the 2 that didn't grow below that, and the 7 that didn't decompose (1 with graphite)."], "members": [{"member": "RuAl(100)", "note": "No temperature can be given in RPBE. Any metal from the precursor by itself grows at this compound face's rates, though it would soon cover the face, so such growth may be false. The precursor's carbon has no sink in the model's main runs, so any that stays shuts the face, and limits the growth by assumption. A lack of deposition by the precursor alone, or a window's upper end, is therefore no sign that it's stable. In the other limit, if its carbon can also become graphite with no barrier, which may be too easy, the precursor alone first goes on depositing at 425 °C in rev-vdW-DF2. Only bare C atoms and chains become graphite, so any other fragments can jam the face, and delay that by over 100 K. In RPBE the equations couldn't be integrated at some temperatures up to 400 °C, which count as giving no growth.", "rev-vdW-DF2": 698.0, "r²SCAN+rVV10": 773.0, "optB88-vdW": 698.0}, {"member": "RuAl(110)", "note": "Any metal from the precursor by itself grows at this compound face's rates, though it would soon cover the face, so such growth may be false. The precursor's carbon has no sink in the model's main runs, so any that stays shuts the face, and limits the growth by assumption. A lack of deposition by the precursor alone, or a window's upper end, is therefore no sign that it's stable. In the other limit, if its carbon can also become graphite with no barrier, which may be too easy, the precursor alone first goes on depositing at 175 °C in rev-vdW-DF2. Only bare C atoms and chains become graphite, so any other fragments can jam the face, and delay that by over 100 K.", "rev-vdW-DF2": 448.0, "r²SCAN+rVV10": 473.0, "optB88-vdW": 423.0, "RPBE": 448.0}], "agreement": {"margin": 25.0, "all methods but RPBE": {"on_each_member's_sign": {"agree": 2, "disagree": 0}, "on_each_pair's_order": {"agree": 1, "disagree": 0}}, "all methods": {"on_each_member's_sign": {"agree": 2, "disagree": 0}, "on_each_pair's_order": {"agree": 1, "disagree": 0}}, "r²SCAN+rVV10 against rev-vdW-DF2": {"on_each_member's_sign": {"agree": 2, "disagree": 0}, "on_each_pair's_order": {"agree": 1, "disagree": 0}, "mean_difference": 50.0, "mean_absolute_difference_as_percent_of_the_mean_size": 8.7, "mean_absolute_difference_in_changes_between_members_as_percent_of_their_mean_size": 20.0}, "optB88-vdW against rev-vdW-DF2": {"on_each_member's_sign": {"agree": 2, "disagree": 0}, "on_each_pair's_order": {"agree": 1, "disagree": 0}, "mean_difference": -12.5, "mean_absolute_difference_as_percent_of_the_mean_size": 2.2, "mean_absolute_difference_in_changes_between_members_as_percent_of_their_mean_size": 10.0}}}, {"quantity": "the width of the film's window of self-limited growth up to 400 °C, in K (25 for each temperature in it)", "methods_and_checks": ["Our own mean-field simulations of thermal ALD on one face of the film, every 25 °C from 50 to 650 °C, with rate constants from plane-wave DFT: rev-vdW-DF2's structures and vibrations, and each functional's single points. Doses are 10 Pa of the precursor for 2 s and 100 Pa of each co-reactant for 10 s. optB88-vdW is close kin to rev-vdW-DF2, and RPBE has no dispersion, which can give a molecule a false barrier to landing. The model has only the film's own surface and buries free carbon only where a quantity says so, so it can miss the decomposition that ends a real window. It assumes that by-products never return, so that an uphill cycle can run, that a dose of Si or B limits itself, and that just one layer of a compound film can react in a cycle, and mixes freely. It also assumes that H and a co-reactant's own species don't crowd the precursor's, though in DFT's layers they do. Many windows rest on that, so a note gives rev-vdW-DF2's value with shared crowding where it differs. Each cycle has its own list of steps, whose choice can change a carbon-bearing precursor's growth hundreds of times, and decide whether there is any. A full layer can jam, since a step's products need their whole size in it, which can give a false lack of growth. Growth can be very sensitive to those sizes: making one residue 7% smaller cut one cycle's a hundredfold, and giving fragments that differ only in H their own sizes, in place of one, moved some onsets by over 200 K, in several functionals alike. Growth counts as the film's where it's near its composition, the precursor doesn't go on depositing with its residues, and no one foreign solid stays favoured, with over one atom a nm² of its foreign elements on the face, through all the doses (in unlimited growth, the precursor's) of the last cycle, or of most of the last ones where they swing. One usually is after some dose, so a real film may be impure. Growth doesn't count as self-limited where a longer dose of the precursor, or of a co-reactant with Al or Zn, was found to raise the deposit steeply, to several layers. All four functionals put every checked deposition from a halide, a carbonyl or RuO4 too far uphill, by about half of its enthalpy's mean size, so a lack of growth, or etching, may be false even where they agree. This model missed our pass mark against published processes (70% of each outcome right, and temperatures within 50 K, better than guessing their median and 75% in order). So did an earlier version, whose cases guided its changes. It ran at its own doses, on flat faces, and is fitted to no case, but wasn't built blind to any. Growth counted, self-limited or not, at any temperature that the paper tried, unless one foreign solid stayed favoured. The figures are rev-vdW-DF2's. Its new cases are too few for a pass. Of 6 processes that grew the metal, it grew it in 3, but all of those are just old cases with one more dose. In 6 that grew an oxide or a nitride, it grew no metal, but nothing else either. For 7 precursors, its temperatures of decomposition were a mean 219 K from the published ones (42% of the absolute temperature; +162 K with its sign), or 120 K (23%; +40 K) if their carbon can become graphite, against 85 K for guessing their median. Many of the published ones are only upper bounds, and one is disputed. On the old cases, which are no test of the changes, it grew the metal in 19 of the 24 that did (RPBE in 4, and rev-vdW-DF2 in 2 if every adsorbate crowds every other), and wrongly in 3 of the 11 that didn't. It was off by 78 K (16%; +58 K) in 18 lowest reported temperatures of growth, against 47 K for guessing, and by 267 K (50%; +255 K) in 8 of decomposition, or 126 K (24%; +37 K) with graphite, against 86 K. Temperatures outside 50 to 650 °C count as those ends, and without graphite 9 of the 15 precursors didn't decompose below 650 °C. Most of the processes that grew the metal burn the ligands of Ru, Rh or Ir, and none confirms the model's growth from a chloride, or of a silicide or an aluminide. The model also missed our pass mark on published processes for Co, Cu, Ni, Pt, W and four nitrides, with no silicide or aluminide among them. They were listed beforehand, but the model was then changed after runs on closely related cycles, and a few weren't calculated. In rev-vdW-DF2 it grew the metal in 13 of 15 that did (7 if every adsorbate crowds every other, and 4 in RPBE), though two of those were only a Cu precursor's own decomposition. The count stayed at 13 until more of nitrogen's steps were added, which made it 14, but that came after these results had been seen, so the gain is no test. It grew the metal in just 2 of 12 more that had been set aside as poorer tests. It grew a conducting nitride in 2 of 10 that did, and only from 450 °C. Of 28 that gave an oxide, another nitride or nothing, it wrongly grew the conductor in 11 (4 with that crowding), and nothing in 14. With O₂ or O₃ as the only co-reactant, all 12 processes of Co, Cu, Ni and W really gave oxides, but it gave the metal in 7. It was off by a mean 122 K (23% of the absolute temperature; +89 K with its sign) in 11 lowest reported temperatures of growth, most of all on the nitrides, against 79 K for guessing their median. In 11 temperatures of decomposition, many only bounds and none on Cu or Ni, it was off by 264 K (51%; +264 K), or 135 K (26%; +84 K) with graphite, against 66 K. Those figures count as 650 °C the 2 that didn't grow below that, and the 7 that didn't decompose (1 with graphite)."], "members": [{"member": "RuAl(100)", "note": "Any metal from the precursor by itself grows at this compound face's rates, though it would soon cover the face, so such growth may be false. The precursor's carbon has no sink in the model's main runs, so any that stays shuts the face, and limits the growth by assumption. A lack of deposition by the precursor alone, or a window's upper end, is therefore no sign that it's stable. In the other limit, if its carbon can also become graphite with no barrier, which may be too easy, the precursor alone first goes on depositing at 425 °C in rev-vdW-DF2. Only bare C atoms and chains become graphite, so any other fragments can jam the face, and delay that by over 100 K. No calculated solid limits how fast AlH3 can leave, so that volatility is assumed. In RPBE the equations couldn't be integrated at some temperatures up to 400 °C, which count as giving no growth.", "rev-vdW-DF2": 0.0, "r²SCAN+rVV10": 0.0, "optB88-vdW": 0.0, "RPBE": 0.0}, {"member": "RuAl(110)", "note": "Any metal from the precursor by itself grows at this compound face's rates, though it would soon cover the face, so such growth may be false. The precursor's carbon has no sink in the model's main runs, so any that stays shuts the face, and limits the growth by assumption. A lack of deposition by the precursor alone, or a window's upper end, is therefore no sign that it's stable. In the other limit, if its carbon can also become graphite with no barrier, which may be too easy, the precursor alone first goes on depositing at 175 °C in rev-vdW-DF2. Only bare C atoms and chains become graphite, so any other fragments can jam the face, and delay that by over 100 K. In rev-vdW-DF2 at 225 to 250 °C a dose converts or removes nearly all of the main solid in the one layer within reach, so with a deeper reach it might go on.", "rev-vdW-DF2": 0.0, "r²SCAN+rVV10": 0.0, "optB88-vdW": 0.0, "RPBE": 0.0}], "agreement": {"margin": 25.0, "all methods but RPBE": {"on_each_member's_sign": {"agree": 0, "disagree": 0, "too_close_to_tell": 2}, "on_each_pair's_order": {"agree": 0, "disagree": 0, "too_close_to_tell": 1}}, "all methods": {"on_each_member's_sign": {"agree": 0, "disagree": 0, "too_close_to_tell": 2}, "on_each_pair's_order": {"agree": 0, "disagree": 0, "too_close_to_tell": 1}}, "r²SCAN+rVV10 against rev-vdW-DF2": {"on_each_member's_sign": {"agree": 0, "disagree": 0, "too_close_to_tell": 2}, "on_each_pair's_order": {"agree": 0, "disagree": 0, "too_close_to_tell": 1}, "mean_difference": 0.0, "mean_absolute_difference_as_percent_of_the_mean_size": null, "mean_absolute_difference_in_changes_between_members_as_percent_of_their_mean_size": null}, "optB88-vdW against rev-vdW-DF2": {"on_each_member's_sign": {"agree": 0, "disagree": 0, "too_close_to_tell": 2}, "on_each_pair's_order": {"agree": 0, "disagree": 0, "too_close_to_tell": 1}, "mean_difference": 0.0, "mean_absolute_difference_as_percent_of_the_mean_size": null, "mean_absolute_difference_in_changes_between_members_as_percent_of_their_mean_size": null}, "RPBE against rev-vdW-DF2": {"on_each_member's_sign": {"agree": 0, "disagree": 0, "too_close_to_tell": 2}, "on_each_pair's_order": {"agree": 0, "disagree": 0, "too_close_to_tell": 1}, "mean_difference": 0.0, "mean_absolute_difference_as_percent_of_the_mean_size": null, "mean_absolute_difference_in_changes_between_members_as_percent_of_their_mean_size": null}}}]}